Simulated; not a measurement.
{"material": "amorphous Ge₂₆Si₆S₃₇.₄Se₃₀.₆", "family": "chalcogenide glasses", "design": {"Ge": 26, "As": 0, "Sb": 0, "Si": 6, "Ga": 0, "chalcogens": {"S": 55, "Se": 45}}, "nominal_atomic_percent": {"Ge": 26, "Si": 6, "S": 37.4, "Se": 30.6}, "method": "One small cell of this glass, which a learned potential quenched from the melt. r²SCAN-D3 in the DFT code relaxed the atoms without spin, in a cell whose volume the potential had set, and HSE06 was run on the result. A gap lies between a cell's highest filled and lowest empty levels at Γ. The gap without tail states leaves about four orbitals per hundred atoms out of each band. The formation energy is from the elements' crystals, with no correction. The quench is many orders of magnitude faster than any real melt's, and the glass has no hydrogen or pores, so a deposited film may be denser or lighter. This composition may crystallise or unmix when it is really melted. In tests r²SCAN-D3 lowered the potential's resting cells by 20 to 75 meV/atom, so the potential's structures are approximate.", "check_against_measurements": "None of these values has been checked against measurements.", "atoms_in_the_cell": {"Ge": 21, "S": 31, "Se": 25, "Si": 5}, "shows_crystalline_order": false, "formation_energy_ev_per_atom": -0.306, "r2scan_gap_ev": 1.935, "r2scan_gap_without_tail_states_ev": 2.333, "hse06_gap_ev": 2.534, "hse06_gap_without_tail_states_ev": 3.021, "relaxation": {"converged": true, "steps": 12, "energy_change_ev": -0.95, "largest_force_left_ev_per_angstrom": 0.038}, "structure_from_the_learned_potential": {"cubic_cell_side_angstrom": 13.775, "positions_angstrom": {"Ge": [[7.651, 8.533, 6.404], [11.244, 5.661, 2.471], [7.587, 2.15, 8.492], [2.827, 12.44, 12.348], [13.589, 13.116, 3.981], [6.91, 4.193, 10.93], [9.83, 3.456, 11.865], [5.527, 0.641, 6.38], [12.582, 4.251, 13.49], [7.906, 0.183, 3.368], [3.112, 9.25, 10.608], [9.174, 9.678, 8.783], [10.441, 10.572, 11.518], [1.441, 5.298, 8.069], [3.464, 5.368, 11.131], [2.904, 0.627, 4.785], [8.764, 11.928, 0.724], [0.117, 11.238, 10.473], [5.5, 13.376, 0.719], [1.333, 8.371, 7.807], [2.478, 12.528, 1.986]], "S": [[1.752, 6.047, 12.501], [1.633, 6.382, 2.389], [1.669, 12.859, 10.49], [11.267, 3.897, 5.298], [7.307, 8.448, 8.622], [10.798, 2.94, 0.036], [4.245, 2.275, 5.509], [1.284, 11.474, 3.557], [9.084, 5.047, 2.436], [5.029, 4.058, 12.113], [1.279, 12.126, 0.153], [9.711, 1.485, 3.047], [7.169, 12.715, 13.151], [12.18, 4.99, 6.735], [13.75, 3.777, 7.321], [2.662, 0.907, 2.567], [11.392, 3.281, 10.287], [0.596, 6.908, 9.359], [13.087, 0.707, 2.276], [12.169, 6.283, 0.54], [7.71, 8.266, 2.772], [12.218, 11.909, 11.818], [4.959, 6.077, 4.184], [4.534, 11.674, 1.805], [4.124, 4.874, 1.084], [4.42, 8.401, 2.019], [10.587, 13.186, 0.549], [13.203, 11.435, 8.321], [8.055, 11.778, 2.836], [5.603, 0.923, 8.573], [10.917, 7.472, 3.744]], "Se": [[9.55, 9.978, 6.437], [2.84, 3.913, 9.343], [12.884, 4.662, 11.145], [12.621, 4.068, 3.541], [8.104, 6.269, 5.776], [4.52, 7.309, 10.297], [7.789, 0.27, 5.751], [10.861, 8.682, 10.127], [0.772, 3.27, 0.675], [0.879, 9.234, 11.485], [2.204, 6.721, 6.325], [4.404, 10.684, 11.98], [2.996, 9.964, 8.349], [8.85, 11.635, 10.071], [4.24, 12.59, 5.557], [4.052, 0.614, 12.908], [11.395, 12.23, 4.225], [5.714, 9.456, 5.354], [9.484, 9.842, 13.603], [0.725, 0.626, 5.749], [6.71, 4.477, 8.621], [7.98, 2.009, 11.225], [8.649, 5.516, 11.895], [13.147, 9.581, 7.142], [6.164, 1.295, 2.249]], "Si": [[11.119, 13.758, 2.54], [3.756, 6.436, 2.457], [5.759, 7.98, 3.615], [8.902, 6.759, 3.701], [2.061, 5.154, 0.662]]}}, "structure_relaxed_by_dft": {"cubic_cell_side_angstrom": 13.775, "positions_angstrom": {"Ge": [[7.629, 8.415, 6.527], [11.35, 5.69, 2.491], [7.854, 1.827, 8.627], [2.864, 12.511, 12.348], [13.69, 12.964, 3.973], [6.82, 4.16, 10.729], [9.654, 3.463, 11.808], [5.44, 0.549, 6.513], [12.494, 4.307, 13.322], [7.99, 0.298, 3.356], [3.035, 9.384, 10.533], [9.136, 9.678, 8.874], [10.449, 10.639, 11.535], [1.322, 5.453, 7.979], [3.404, 5.485, 10.997], [2.851, 0.598, 4.932], [8.812, 11.857, 0.774], [0.078, 11.406, 10.482], [5.63, 13.42, 0.682], [1.273, 8.514, 7.697], [2.653, 12.549, 2.058]], "S": [[1.822, 6.167, 12.481], [1.58, 6.405, 2.223], [1.562, 13.104, 10.632], [11.343, 3.84, 5.294], [7.355, 8.324, 8.741], [10.745, 2.979, 13.714], [4.072, 2.228, 5.83], [1.507, 11.407, 3.596], [9.211, 5.016, 2.529], [4.931, 4.123, 11.918], [1.457, 12.101, 0.251], [9.962, 1.361, 3.358], [7.165, 12.453, 13.172], [11.987, 5.036, 6.788], [13.51, 3.922, 7.658], [2.759, 0.912, 2.698], [11.218, 3.205, 10.249], [0.623, 7.083, 9.308], [13.175, 0.552, 2.27], [12.141, 6.306, 0.496], [7.671, 8.131, 2.736], [12.201, 12.002, 11.876], [5.028, 5.833, 4.055], [4.722, 11.759, 1.867], [3.998, 4.629, 1.11], [4.366, 8.316, 2.11], [10.518, 13.251, 0.553], [13.466, 11.638, 8.251], [8.174, 11.851, 2.927], [5.857, 0.545, 8.673], [10.989, 7.57, 3.649]], "Se": [[9.407, 10.001, 6.534], [2.85, 4.095, 9.159], [12.485, 4.854, 10.995], [12.699, 4.059, 3.542], [8.273, 6.247, 5.797], [4.455, 7.467, 10.328], [7.683, 0.558, 5.697], [10.89, 8.739, 10.199], [0.66, 3.247, 0.467], [0.858, 9.419, 11.507], [1.918, 6.842, 6.137], [4.431, 10.818, 11.772], [2.923, 10.106, 8.29], [8.81, 11.658, 10.124], [4.147, 12.54, 5.663], [4.152, 0.665, 12.906], [11.57, 11.931, 4.079], [5.614, 9.143, 5.502], [9.578, 9.803, 13.62], [0.632, 0.555, 5.772], [6.833, 4.18, 8.438], [7.78, 1.987, 11.388], [8.481, 5.502, 11.819], [13.043, 9.758, 7.219], [6.519, 1.461, 1.918]], "Si": [[11.198, 13.607, 2.54], [3.722, 6.295, 2.422], [5.758, 7.813, 3.651], [9.001, 6.777, 3.704], [1.993, 5.094, 0.565]]}}, "run_times": ["a learned potential's quench at 0.5 K/ps in LAMMPS, 4 melts to a run, 4 runs (399 to 401 atoms): 4,476 to 5,043 s each on 4 vCPUs (Intel Xeon).", "a learned potential's quench of 6 small cells in LAMMPS (81 atoms): 229 s on 4 vCPUs (AMD EPYC).", "r²SCAN-D3 relaxation, 6 runs (79 to 82 atoms): 95 to 270 s each on 16 vCPUs (AMD EPYC).", "r²SCAN-D3 single point, 6 runs (79 to 82 atoms): 13 to 20 s each on 16 vCPUs (AMD EPYC).", "HSE06 single point, 6 runs (79 to 82 atoms): 21 to 45 s each on 16 vCPUs (AMD EPYC)."]}